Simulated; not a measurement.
{"property": "segregation of a dopant, solute or vacancy to a planar fault", "host": "Ru", "host_structure": "fcc", "fault": "coherent twin boundary on (1 1 1)", "guest": "interstitial C", "series": ["Interstitials at the coherent twin boundary on (1 1 1) in fcc Ru"], "definition": "A segregation energy is that of the cell with the guest at a site, less that with it at the reference, 7.6 Å from the fault's middle. A negative one means that the fault binds the guest.", "method": "r²SCAN, with plane waves and PAW, in a fixed periodic cell of 192 sites, in which the faults lie 17 Å apart and the guest 9.3 Å from its images. The learned potential PET-MAD, which knows no charge, relaxed 11 starts, in the empty spheres near the fault and far from it. r²SCAN relaxed every atom from 3 starts, among them the potential's lowest forms, keeping each start's symmetry. The plane waves faded out smoothly about a cutoff of 450 eV, with Gaussian smearing of 0.2 eV, and energies are taken to zero width. It was relaxed on 4×4×1 k-points, and its energy is on 7×7×2. The DFT code's search for lower electronic states ran on each final structure, on the coarser mesh, and included magnetic ones. PBEsol and RPBE repeated the main sites as single points on r²SCAN's structures, at 390 and 390 eV. The structures were scaled by 0.996 for PBEsol and 1.012 for RPBE, which brings the pure host to that functional's own volume. There is no spin–orbit coupling, and no vibration or temperature. Neighbours are listed out to 3.27 Å, or to 1.22 times the nearest one's distance if that is more.", "known_errors": "These segregation energies haven't been checked against measurements. Wider or longer cells, or denser k-meshes, moved the energies of ten substitutional solutes in nonmagnetic elemental metals by 0.005 eV (5%) on average, and at most by 0.02. Larger cells weren't tried in compounds. A search with three times the starts and no symmetry changed one of 13 cases drawn at random, none of them an interstitial, by over 0.01 eV. That was Ni in TiN, by 0.06, which can leave its site in several directions. A metal's expansion is an estimate, corrected by the finer mesh's stress and a guessed stiffness, and can differ by 0.05 Å from its relaxed structure's.", "segregation_energy_on_the_lowest_site_found_in_the_fault's_own_layers_eV": {"r2SCAN": 0.88, "PBEsol": 0.847, "RPBE": 0.794}, "agreement": "The methods agree on the sign. They span 0.086, or 10% of their mean size.", "lowest_site_near_the_fault": {"height_ang": -3.27, "segregation_energy_eV": {"r2SCAN": 0.059, "PBEsol": 0.051, "RPBE": 0.057}}, "sites": [{"height_ang": 1.22, "segregation_energy_eV": {"r2SCAN": 0.88, "PBEsol": 0.847, "RPBE": 0.794}, "r2SCAN": {"neighbours_ang": "3 Ru at 1.967, 3 Ru at 2.043, 1 Ru at 3.210", "bader_charge_e": -0.89, "segregation_on_the_coarser_mesh_eV": 0.906}}, {"height_ang": -3.27, "segregation_energy_eV": {"r2SCAN": 0.059, "PBEsol": 0.051, "RPBE": 0.057}, "r2SCAN": {"neighbours_ang": "3 Ru at 2.012, 3 Ru at 2.029", "bader_charge_e": -0.9, "segregation_on_the_coarser_mesh_eV": 0.068}}, {"height_ang": -7.63, "role": "the reference", "stands_at_eV": 0.0, "r2SCAN": {"neighbours_ang": "6 Ru at 2.016", "bader_charge_e": -0.9}}], "relaxation_volume_at_the_reference_from_the_cell's_pressure_r2SCAN_ang3": 7.2, "clean_fault_r2SCAN": {"energy_mJ_per_m2": -252, "expansion_along_the_normal_ang": -0.04, "volume_for_each_site_ang3": 13.53}, "perfect_crystal_r2SCAN": {"space_group": "Fm-3m (225)", "unstrained_cell_to_which_the_indices_refer": {"a_ang": 3.786, "b_ang": 3.786, "c_ang": 3.786, "alpha": 90.0, "beta": 90.0, "gamma": 90.0}, "bulk_modulus_at_fixed_shape_and_sites_GPa": 332}, "structures_r2SCAN": {"about": "The atoms are those nearest the guest, in Å from it, with z along the fault's normal.", "cell_ang": [[8.031, -4.636, 0.0], [0.0, 9.273, 0.0], [0.0, 0.0, 34.883]], "at_a_height_of_1.22_ang": ["C 0.000 0.000 0.000", "Ru -1.445 -0.834 1.043", "Ru 0.000 1.668 1.043", "Ru 1.445 -0.834 1.043", "Ru 1.388 0.801 -1.267", "Ru 0.000 -1.603 -1.267", "Ru -1.388 0.801 -1.267", "Ru 0.000 0.000 3.210", "Ru 2.716 1.568 0.955", "Ru 0.000 -3.137 0.955", "Ru -2.716 1.568 0.955", "Ru -2.689 -1.552 -1.236", "Ru 2.689 -1.552 -1.236", "Ru 0.000 3.105 -1.236", "Ru -1.354 -0.782 -3.389", "Ru 0.000 1.564 -3.389", "Ru 1.354 -0.782 -3.389", "Ru 1.354 2.311 3.165", "Ru 2.678 0.017 3.165", "Ru -1.324 -2.328 3.165", "Ru 1.324 -2.328 3.165", "Ru -2.678 0.017 3.165", "Ru -1.354 2.311 3.165", "Ru -1.335 3.868 0.910", "Ru 2.682 -3.090 0.910", "Ru 2.676 3.081 -1.220", "Ru 4.006 0.777 -1.220", "Ru -1.330 -3.858 -1.220", "Ru 1.330 -3.858 -1.220", "Ru -4.006 0.777 -1.220"], "at_the_reference": ["C 0.000 0.000 0.000", "Ru -1.423 -0.821 -1.169", "Ru 1.421 0.820 1.172", "Ru 0.000 1.643 -1.169", "Ru 1.423 -0.821 -1.169", "Ru 0.000 -1.641 1.172", "Ru -1.421 0.820 1.172", "Ru 2.708 1.564 -1.115", "Ru 0.000 -3.127 -1.115", "Ru -2.708 1.564 -1.115", "Ru 0.000 0.000 3.321", "Ru -2.708 -1.563 1.119", "Ru 2.708 -1.563 1.119", "Ru 0.000 3.127 1.119", "Ru 0.000 0.000 -3.339", "Ru 4.009 -0.776 -1.088", "Ru -2.676 -3.084 -1.088", "Ru -1.332 3.860 -1.088", "Ru 1.332 3.860 -1.088", "Ru 2.676 -3.084 -1.088", "Ru -4.009 -0.776 -1.088", "Ru 2.675 3.085 1.093", "Ru 4.010 0.774 1.093", "Ru -1.334 -3.859 1.093", "Ru 1.334 -3.859 1.093", "Ru -4.010 0.774 1.093", "Ru -2.675 3.085 1.093", "Ru 1.325 2.327 3.275", "Ru 2.677 -0.016 3.275", "Ru -1.353 -2.311 3.275"]}, "run_times": ["r²SCAN relaxation of the perfect crystal, in the DFT code (1 atoms): 14 s on 8 vCPUs (AMD EPYC).", "r²SCAN relaxation of a fault, with single points of it and of the perfect crystal, in the DFT code (16 atoms): 452 s on 16 vCPUs (AMD EPYC).", "a search of a guest's sites and forms on the learned potential PET-MAD (192 atoms): 79 s on 16 vCPUs (AMD EPYC).", "r²SCAN runs of the wide cell without a guest, in the DFT code, 2 runs (192 atoms): 167 to 582 s each on 16 vCPUs (AMD EPYC, Intel Xeon).", "r²SCAN relaxation and single point of a guest at one site, in the DFT code, 3 runs (193 atoms): 1,879 to 3,470 s each on 32 vCPUs (AMD EPYC, Intel Xeon).", "PBEsol search for the perfect crystal's volume, in the DFT code (1 atoms): 8 s on 8 vCPUs (AMD EPYC).", "PBEsol single points on r²SCAN's structures, in the DFT code, 3 runs (193 atoms): 2,106 to 4,132 s each on 16 vCPUs (Intel Xeon, Intel Xeon 6975P-C).", "RPBE search for the perfect crystal's volume, in the DFT code (1 atoms): 7 s on 8 vCPUs (AMD EPYC).", "RPBE single points on r²SCAN's structures, in the DFT code, 3 runs (193 atoms): 2,606 to 3,182 s each on 16 vCPUs (Intel Xeon, Intel Xeon 6975P-C)."]}